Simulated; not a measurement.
{"material": "amorphous Ge₃₅Ga₁₀Si₈Te₄₇", "family": "chalcogenide glasses", "design": {"Ge": 35, "As": 0, "Sb": 0, "Si": 8, "Ga": 10, "chalcogens": {"Te": 100}}, "nominal_atomic_percent": {"Ge": 35, "Ga": 10, "Si": 8, "Te": 47.0}, "method": "One small cell of this glass, which a learned potential quenched from the melt. r²SCAN-D3 in the DFT code relaxed the atoms without spin, in a cell whose volume the potential had set, and HSE06 was run on the result. A gap lies between a cell's highest filled and lowest empty levels at Γ. The gap without tail states leaves about four orbitals per hundred atoms out of each band. The formation energy is from the elements' crystals, with no correction. The quench is many orders of magnitude faster than any real melt's, and the glass has no hydrogen or pores, so a deposited film may be denser or lighter. This composition may crystallise or unmix when it is really melted. In tests r²SCAN-D3 lowered the potential's resting cells by 20 to 75 meV/atom, so the potential's structures are approximate.", "check_against_measurements": "None of these values has been checked against measurements.", "atoms_in_the_cell": {"Ga": 8, "Ge": 28, "Si": 6, "Te": 37}, "shows_crystalline_order": false, "formation_energy_ev_per_atom": 0.034, "r2scan_gap_ev": 0.435, "r2scan_gap_without_tail_states_ev": 1.135, "hse06_gap_ev": 0.59, "hse06_gap_without_tail_states_ev": 1.405, "relaxation": {"converged": true, "steps": 21, "energy_change_ev": -2.263, "largest_force_left_ev_per_angstrom": 0.05}, "structure_from_the_learned_potential": {"cubic_cell_side_angstrom": 13.486, "positions_angstrom": {"Ga": [[10.434, 12.272, 10.309], [12.925, 10.933, 6.508], [3.677, 0.401, 13.483], [13.246, 9.713, 10.638], [1.757, 11.664, 6.121], [6.033, 3.616, 1.576], [3.738, 3.085, 4.726], [0.7, 6.037, 13.055]], "Ge": [[11.473, 12.319, 8.023], [10.107, 4.241, 8.88], [4.285, 6.195, 12.12], [3.802, 9.273, 4.149], [6.402, 13.137, 11.441], [7.865, 8.526, 12.177], [1.813, 5.746, 1.859], [7.45, 4.68, 3.377], [9.375, 13.246, 3.664], [2.42, 9.602, 0.407], [0.071, 0.547, 12.018], [6.607, 9.307, 0.901], [6.581, 4.406, 8.994], [11.119, 0.883, 11.524], [3.465, 10.933, 10.072], [10.853, 3.393, 11.175], [7.116, 8.178, 6.739], [12.056, 2.021, 1.682], [6.288, 4.814, 12.915], [4.808, 12.955, 3.545], [6.895, 12.396, 7.699], [11.859, 11.711, 0.78], [2.733, 0.371, 6.849], [1.186, 1.046, 8.755], [11.429, 6.232, 2.82], [10.045, 4.862, 13.091], [2.078, 7.35, 3.804], [7.133, 6.851, 8.859]], "Si": [[1.313, 2.236, 10.887], [11.082, 7.243, 7.605], [3.945, 5.01, 6.152], [8.118, 6.31, 13.218], [6.061, 10.392, 6.529], [11.577, 9.86, 4.753]], "Te": [[2.327, 11.504, 3.493], [12.186, 1.356, 7.984], [5.674, 6.574, 5.114], [13.098, 8.748, 8.105], [5.339, 1.114, 5.614], [10.182, 10.708, 2.758], [9.377, 12.311, 6.365], [1.446, 1.92, 5.136], [4.347, 7.723, 0.98], [1.716, 6.162, 6.083], [3.433, 3.643, 2.146], [8.012, 7.112, 2.141], [1.164, 0.194, 0.879], [6.39, 10.756, 3.994], [13.362, 4.34, 3.041], [13.21, 8.528, 3.249], [7.926, 11.34, 10.034], [5.645, 8.1, 10.641], [10.026, 0.22, 0.324], [5.964, 0.891, 1.418], [9.72, 3.676, 1.967], [11.714, 6.867, 0.124], [3.605, 9.77, 6.913], [13.462, 4.377, 10.967], [3.613, 2.473, 11.798], [8.175, 3.365, 7.267], [1.664, 8.166, 11.645], [0.917, 12.142, 10.236], [11.951, 4.939, 7.164], [4.661, 13.262, 9.28], [4.39, 11.368, 12.715], [11.066, 10.237, 11.978], [7.369, 3.14, 11.203], [9.749, 8.095, 5.631], [11.812, 0.76, 4.034], [4.024, 4.182, 8.556], [9.652, 6.919, 9.756]]}}, "structure_relaxed_by_dft": {"cubic_cell_side_angstrom": 13.486, "positions_angstrom": {"Ga": [[10.388, 12.33, 10.287], [12.98, 11.271, 6.393], [3.421, 0.207, 13.394], [13.044, 9.676, 10.723], [1.98, 11.769, 5.868], [5.896, 3.404, 1.387], [3.989, 3.471, 4.844], [0.507, 5.815, 13.212]], "Ge": [[11.401, 12.45, 7.959], [10.242, 4.161, 8.418], [4.257, 5.784, 11.44], [4.633, 9.176, 3.69], [6.204, 0.219, 11.453], [7.662, 8.473, 12.631], [1.707, 5.501, 2.01], [7.272, 4.206, 3.318], [9.713, 13.11, 3.729], [2.395, 9.284, 0.31], [13.397, 0.487, 12.045], [6.039, 8.54, 1.321], [6.934, 4.557, 8.925], [10.945, 0.778, 11.756], [3.398, 11.052, 9.987], [10.639, 3.254, 11.183], [7.417, 8.912, 7.023], [12.245, 1.747, 1.857], [6.144, 4.459, 12.613], [4.971, 13.122, 3.549], [6.891, 13.103, 7.829], [11.697, 11.551, 0.719], [2.848, 0.438, 6.844], [1.045, 1.035, 8.624], [11.17, 5.661, 3.024], [9.917, 4.614, 13.226], [2.293, 7.452, 3.693], [7.264, 7.07, 8.823]], "Si": [[1.168, 2.128, 10.827], [11.198, 7.351, 7.643], [4.383, 5.501, 6.134], [7.933, 6.011, 13.097], [6.062, 11.015, 6.672], [11.764, 9.852, 4.684]], "Te": [[2.73, 11.818, 3.293], [12.004, 1.528, 8.079], [6.139, 7.218, 5.205], [13.097, 8.978, 8.116], [5.55, 1.333, 5.434], [10.171, 10.48, 2.772], [9.346, 12.193, 6.398], [1.805, 2.725, 6.183], [4.017, 7.007, 0.512], [2.084, 6.517, 6.144], [3.309, 3.357, 2.272], [7.781, 6.608, 2.12], [0.947, 13.471, 0.895], [6.667, 11.192, 4.186], [13.292, 4.006, 3.214], [13.332, 8.516, 3.178], [7.758, 11.85, 10.167], [5.721, 8.103, 10.772], [9.772, 13.407, 0.479], [5.78, 0.598, 1.175], [9.628, 3.406, 2.182], [11.533, 6.617, 0.406], [3.71, 9.994, 6.898], [13.32, 4.271, 11.046], [3.354, 2.481, 11.959], [8.199, 4.022, 6.673], [1.384, 7.989, 11.589], [0.786, 12.049, 10.338], [12.21, 5.213, 6.905], [4.371, 0.029, 9.294], [4.18, 11.169, 12.687], [10.796, 10.141, 11.889], [7.35, 2.686, 10.975], [9.831, 8.19, 5.64], [12.209, 0.38, 4.169], [4.348, 4.445, 8.46], [9.805, 6.991, 9.743]]}}, "run_times": ["a learned potential's quench at 0.5 K/ps in LAMMPS, 4 melts to a run, 4 runs (400 atoms): 7,460 to 10,237 s each on 4 vCPUs (AMD EPYC).", "a learned potential's quench of 6 small cells in LAMMPS (79 atoms): 319 s on 4 vCPUs (AMD EPYC).", "r²SCAN-D3 relaxation, 6 runs (79 to 81 atoms): 158 to 381 s each on 16 vCPUs (AMD EPYC).", "r²SCAN-D3 single point, 6 runs (79 to 81 atoms): 10 to 16 s each on 16 vCPUs (AMD EPYC, Intel Xeon).", "HSE06 single point, 6 runs (79 to 81 atoms): 21 to 51 s each on 16 vCPUs (AMD EPYC)."]}